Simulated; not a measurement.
{"formula": "NaCu2TaS4", "space_group": "Ama2", "property": "Bader charges", "method": {"name": "r²SCAN, with Bader's analysis of the density", "program": "our DFT code", "known_error": "In our tests on over 100 crystals, our DFT code's and VASP's mean charges of an element differed by 0.01 e in the median, and by about 0.3 e at most, in perchlorates, where our DFT code's match a calculation with all the electrons."}, "notes": ["Sites are numbered by element in the order of the structure's list, and are given only where an element's atoms differ by 0.05 e or more.", "A Bader charge is not an oxidation state: in a salt it's usually smaller, and in an alloy it also counts how the atoms share the space.", "Our own script averages the atoms' charges, and gives any maximum of the density on a bond between two like atoms of a non-metal or metalloid to those atoms.", "The values leave out spin–orbit coupling.", "The remaining notes are on the crystal's structure and ground state.", "r²SCAN puts Cu's and Ag's filled d levels too high, so such a compound's gap is typically 0.6 to 1.1 eV too narrow, and can close."], "caution": "The crystal's structure or ground state is in some doubt; see the notes after the results.", "structure": {"cell": {"a": 7.551, "b": 18.39, "c": 5.546}, "sites": [["Na", "4b", 0.25, 0.1716, 0], ["Cu", "4a", 0, 0, 0.0772], ["Cu", "4b", 0.25, 0.3965, 0.0637], ["Ta", "4b", 0.25, 0.3901, 0.5615], ["S", "4b", 0.25, 0.2936, 0.3075], ["S", "4b", 0.25, 0.4955, 0.3285], ["S", "8c", 0.0056, 0.3956, 0.8088]], "relaxed_in": "r²SCAN", "starting_structure": "a guess, made by putting other elements into a known structure and scaling its cell"}, "values": {"mean_charges_e": {"Na": 0.91, "Cu": 0.48, "Ta": 1.94, "S": -0.95}, "charges_of_unlike_sites_e": {"S1": -1.03, "S2": -0.89, "S3": -0.94}, "mean_basin_volumes_Å3": {"Na": 11.0, "Cu": 13.9, "Ta": 14.1, "S": 32.8}}, "ground_state": {"method": "r²SCAN", "program": "our DFT code", "energy_above_hull_meV_per_atom": 28, "magnetic_order": "none"}, "notes_on_the_results": {"notes": ["The basins leave out 4% of the cell, where the density is under 0.001 electrons per bohr³.", "The remaining notes are on the crystal's structure and ground state.", "The crystal's relaxation moved far from the starting structure."]}, "run_times": {"this_property": ["Our DFT code, r²SCAN single point with Bader charges (16 atoms, 135 k-points): 1.7 min on 4 vCPUs (Intel Xeon)."]}}